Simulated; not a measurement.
{"series": "Ti clusters on bare α-Al₂O₃(0001)", "what_changes": "the number of atoms", "about": "These values are gathered from the members' own records, and the series may have further members that aren't given here. A pair of members is compared in the methods that have both. The methods disagree on it if two put it in opposite orders, each by more than any stated margin, and it's otherwise too close to tell if one is within that margin. Signs are counted likewise. A percentage is null where the mean size is within the margin. Agreement between methods doesn't show that they're right.", "quantities": [{"quantity": "heaped less flat, for the whole cluster (positive if flat is lower), in eV", "methods_and_checks": ["Slab DFT in our DFT code, on the lowest flat and heaped clusters that a search with learned potentials and DFT found. Each semilocal method relaxed those, and any hybrid's or VASP's values are single points. A positive binding is a gain. One that breaks or much stretches a bond of the slab counts as reacted, and is used only where no other was found, or where most clusters react. A cluster is heaped if an atom sits on top of others, or stands over 1.2 Å above one and clearly further from the slab, so an upright one counts. Any other is called flat, and can be tilted, puckered or even three-dimensional. Either may be a saddle. This method missed our own marks against measurements. In r²SCAN+rVV10, dimers' binding on metals had a median error of 47% (0.09 eV; always guessing the measured median gives 34%), too strong in 6 of 14, with the right sign in 10 of 11 changes over 0.1 eV. Lone atoms' binding, nearly all on metals, had a median error of 26% (0.53 eV; always guessing the measured median gives 15%), too strong in 21 of 26, with the right sign in 48 of 62 changes over 0.1 eV. Whether the flat cluster of six is the lower gave the observed wetting in 50 of 59 pairs, and wrongly said 'wets' in 9 and 'does not wet' in 0, while guessing that metals alone are wetted gets 50. No nitride, silica or passivated face was among these. The search can miss a form's lowest cluster, and the slab, its mesh or a sheet's cell can be too small. A search of twice the effort from another seed, on 25 random pairs whose surface mostly stays intact, ended over 0.1 eV lower for 8 of 129 structures and as much higher for 1 (by at most 1.2 eV, or 11% of that one's binding against free atoms). It found 6 forms that the first hadn't, and missed 3. With a denser mesh (and a metal one layer thicker) or a wider sheet, the binding per atom of 12 clusters of four against free atoms moved by at most 0.09 eV (2%). Heaped less flat moved by at most 0.11 eV (10% of its mean size), but for one case whose new search missed the lowest heap, by 2.0 eV."], "members": [{"member": "2 atoms", "r²SCAN+rVV10": 2.06, "PBEsol": 1.69, "HSE06+D3(BJ)": 2.07}, {"member": "6 atoms", "note": "Its flat form's atoms differ in height by 1.7 Å, so that form isn't a level layer. Its own record lists doubts.", "r²SCAN+rVV10": -0.01, "PBEsol": -0.23, "rev-vdW-DF2": -0.04, "HSE06+D3(BJ)": 0.03}], "agreement": {"margin": 0.05, "all methods": {"on_each_member's_sign": {"agree": 1, "disagree": 0, "too_close_to_tell": 1}, "on_each_pair's_order": {"agree": 1, "disagree": 0}}, "PBEsol against r²SCAN+rVV10": {"on_each_member's_sign": {"agree": 1, "disagree": 0, "too_close_to_tell": 1}, "on_each_pair's_order": {"agree": 1, "disagree": 0}, "mean_difference": -0.295, "mean_absolute_difference_as_percent_of_the_mean_size": 28.5, "mean_absolute_difference_in_changes_between_members_as_percent_of_their_mean_size": 7.2}, "HSE06+D3(BJ) against r²SCAN+rVV10": {"on_each_member's_sign": {"agree": 1, "disagree": 0, "too_close_to_tell": 1}, "on_each_pair's_order": {"agree": 1, "disagree": 0}, "mean_difference": 0.025, "mean_absolute_difference_as_percent_of_the_mean_size": 2.4, "mean_absolute_difference_in_changes_between_members_as_percent_of_their_mean_size": 1.4}}}, {"quantity": "binding of the last atom, against a lone adatom, in eV", "methods_and_checks": ["Slab DFT in our DFT code, on the lowest flat and heaped clusters that a search with learned potentials and DFT found. Each semilocal method relaxed those, and any hybrid's or VASP's values are single points. A positive binding is a gain. One that breaks or much stretches a bond of the slab counts as reacted, and is used only where no other was found, or where most clusters react. A cluster is heaped if an atom sits on top of others, or stands over 1.2 Å above one and clearly further from the slab, so an upright one counts. Any other is called flat, and can be tilted, puckered or even three-dimensional. Either may be a saddle. This method missed our own marks against measurements. In r²SCAN+rVV10, dimers' binding on metals had a median error of 47% (0.09 eV; always guessing the measured median gives 34%), too strong in 6 of 14, with the right sign in 10 of 11 changes over 0.1 eV. Lone atoms' binding, nearly all on metals, had a median error of 26% (0.53 eV; always guessing the measured median gives 15%), too strong in 21 of 26, with the right sign in 48 of 62 changes over 0.1 eV. Whether the flat cluster of six is the lower gave the observed wetting in 50 of 59 pairs, and wrongly said 'wets' in 9 and 'does not wet' in 0, while guessing that metals alone are wetted gets 50. No nitride, silica or passivated face was among these. The search can miss a form's lowest cluster, and the slab, its mesh or a sheet's cell can be too small. A search of twice the effort from another seed, on 25 random pairs whose surface mostly stays intact, ended over 0.1 eV lower for 8 of 129 structures and as much higher for 1 (by at most 1.2 eV, or 11% of that one's binding against free atoms). It found 6 forms that the first hadn't, and missed 3. With a denser mesh (and a metal one layer thicker) or a wider sheet, the binding per atom of 12 clusters of four against free atoms moved by at most 0.09 eV (2%). Heaped less flat moved by at most 0.11 eV (10% of its mean size), but for one case whose new search missed the lowest heap, by 2.0 eV."], "members": [{"member": "2 atoms", "r²SCAN+rVV10": 0.68, "PBEsol": 1.31, "rev-vdW-DF2": 0.93, "HSE06+D3(BJ)": 0.48}, {"member": "3 atoms", "r²SCAN+rVV10": 0.92, "PBEsol": 1.21, "rev-vdW-DF2": 1.21}, {"member": "4 atoms", "note": "Its flat form's atoms differ in height by 1.7 Å, so that form isn't a level layer.", "r²SCAN+rVV10": 0.6, "PBEsol": 1.43, "rev-vdW-DF2": 1.16}, {"member": "5 atoms", "note": "Its own record lists doubts.", "r²SCAN+rVV10": 0.81, "PBEsol": 0.93, "rev-vdW-DF2": 0.97}, {"member": "6 atoms", "note": "Its flat form's atoms differ in height by 1.7 Å, so that form isn't a level layer. Its own record lists doubts.", "r²SCAN+rVV10": 0.9, "PBEsol": 1.96, "rev-vdW-DF2": 1.51}], "agreement": {"margin": 0.05, "all methods": {"on_each_member's_sign": {"agree": 5, "disagree": 0}, "on_each_pair's_order": {"agree": 4, "disagree": 5, "too_close_to_tell": 1}}, "PBEsol against r²SCAN+rVV10": {"on_each_member's_sign": {"agree": 5, "disagree": 0}, "on_each_pair's_order": {"agree": 4, "disagree": 5, "too_close_to_tell": 1}, "mean_difference": 0.586, "mean_absolute_difference_as_percent_of_the_mean_size": 74.9, "mean_absolute_difference_in_changes_between_members_as_percent_of_their_mean_size": 281.4}, "rev-vdW-DF2 against r²SCAN+rVV10": {"on_each_member's_sign": {"agree": 5, "disagree": 0}, "on_each_pair's_order": {"agree": 5, "disagree": 2, "too_close_to_tell": 3}, "mean_difference": 0.374, "mean_absolute_difference_as_percent_of_the_mean_size": 47.8, "mean_absolute_difference_in_changes_between_members_as_percent_of_their_mean_size": 140.7}}}, {"quantity": "energy per atom over the bulk metal, in eV", "methods_and_checks": ["Slab DFT in our DFT code, on the lowest flat and heaped clusters that a search with learned potentials and DFT found. Each semilocal method relaxed those, and any hybrid's or VASP's values are single points. A positive binding is a gain. One that breaks or much stretches a bond of the slab counts as reacted, and is used only where no other was found, or where most clusters react. A cluster is heaped if an atom sits on top of others, or stands over 1.2 Å above one and clearly further from the slab, so an upright one counts. Any other is called flat, and can be tilted, puckered or even three-dimensional. Either may be a saddle. This method missed our own marks against measurements. In r²SCAN+rVV10, dimers' binding on metals had a median error of 47% (0.09 eV; always guessing the measured median gives 34%), too strong in 6 of 14, with the right sign in 10 of 11 changes over 0.1 eV. Lone atoms' binding, nearly all on metals, had a median error of 26% (0.53 eV; always guessing the measured median gives 15%), too strong in 21 of 26, with the right sign in 48 of 62 changes over 0.1 eV. Whether the flat cluster of six is the lower gave the observed wetting in 50 of 59 pairs, and wrongly said 'wets' in 9 and 'does not wet' in 0, while guessing that metals alone are wetted gets 50. No nitride, silica or passivated face was among these. The search can miss a form's lowest cluster, and the slab, its mesh or a sheet's cell can be too small. A search of twice the effort from another seed, on 25 random pairs whose surface mostly stays intact, ended over 0.1 eV lower for 8 of 129 structures and as much higher for 1 (by at most 1.2 eV, or 11% of that one's binding against free atoms). It found 6 forms that the first hadn't, and missed 3. With a denser mesh (and a metal one layer thicker) or a wider sheet, the binding per atom of 12 clusters of four against free atoms moved by at most 0.09 eV (2%). Heaped less flat moved by at most 0.11 eV (10% of its mean size), but for one case whose new search missed the lowest heap, by 2.0 eV."], "members": [{"member": "2 atoms", "r²SCAN+rVV10": 1.16, "PBEsol": 1.55, "rev-vdW-DF2": 1.43}, {"member": "3 atoms", "r²SCAN+rVV10": 0.97, "PBEsol": 1.37, "rev-vdW-DF2": 1.19}, {"member": "4 atoms", "note": "Its flat form's atoms differ in height by 1.7 Å, so that form isn't a level layer.", "r²SCAN+rVV10": 0.96, "PBEsol": 1.22, "rev-vdW-DF2": 1.07}, {"member": "5 atoms", "note": "Its own record lists doubts.", "r²SCAN+rVV10": 0.9, "PBEsol": 1.23, "rev-vdW-DF2": 1.05}, {"member": "6 atoms", "note": "Its flat form's atoms differ in height by 1.7 Å, so that form isn't a level layer. Its own record lists doubts.", "r²SCAN+rVV10": 0.85, "PBEsol": 1.07, "rev-vdW-DF2": 0.94}], "agreement": {"margin": 0.04, "all methods": {"on_each_member's_sign": {"agree": 5, "disagree": 0}, "on_each_pair's_order": {"agree": 8, "disagree": 0, "too_close_to_tell": 2}}, "PBEsol against r²SCAN+rVV10": {"on_each_member's_sign": {"agree": 5, "disagree": 0}, "on_each_pair's_order": {"agree": 8, "disagree": 0, "too_close_to_tell": 2}, "mean_difference": 0.32, "mean_absolute_difference_as_percent_of_the_mean_size": 33.1, "mean_absolute_difference_in_changes_between_members_as_percent_of_their_mean_size": 71.0}, "rev-vdW-DF2 against r²SCAN+rVV10": {"on_each_member's_sign": {"agree": 5, "disagree": 0}, "on_each_pair's_order": {"agree": 8, "disagree": 0, "too_close_to_tell": 2}, "mean_difference": 0.168, "mean_absolute_difference_as_percent_of_the_mean_size": 17.4, "mean_absolute_difference_in_changes_between_members_as_percent_of_their_mean_size": 68.1}}}]}